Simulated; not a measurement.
{"film": "amorphous In–Ga–Zn oxide (In:Ga:Zn = 1:2:1)", "defect": "one Cl in place of an O", "method": "Plane-wave PAW DFT in our DFT code, at the one k-point (¼, ¼, ¼) and at the film's own fixed lattice. r²SCAN found the structures, with the middle of a smooth cutoff at 330 eV in the searches and then at 540 eV. HSE06, DD-PBE0 and HISS are single points at those structures, at 510 eV. DD-PBE0 has 1/ε∞ = 0.287 of exact exchange, by the film's calculated ε∞, and HISS is a double range-separated hybrid. An even number of electrons was relaxed without spin, and then tested for a lower magnetic state in r²SCAN, but not in the hybrids. \"HSE06, relaxed\" is no single point, but has each structure converged again in HSE06. At each charge DFT relaxed starting structures about the site. Where a first round of those gave a form of the wanted sort, with an even number of electrons, a learned potential proposed more. The lowest form of that sort was taken, which needn't be the lowest in the cell. Where hops were searched, it then settled, step by step, into any lower minimum that it reaches with its charge kept, either over less than 0.2 eV or, if that minimum is no hop away, by a way no higher than its lowest hop. The film wasn't annealed about it. At +1 it's the ion Cl⁻ at the chosen O's site, or within 2.5 Å of it. At −1, r²SCAN searched for a form that traps two further electrons on metals, of which one lies within 4.2 Å of that site or of the ion. Where there is none, or the level (+1/−1) lies over the conduction edge, it's a shallow donor as far as this search shows, and any such trap is at most metastable. Its starts had the ion at or beside its site, so that form and level are for an ion that has had no time to diffuse away. Parting into a neutral vacancy and a distant ion is often lower, and is estimated apart, where both were calculated. That adds the vacancy's formation energy to that of the added ion that is its cell's lowest in r²SCAN, with no interaction or barrier. Charge 0 wasn't searched, since all three traps of one electron that we tested gave it to the band in a larger cell. A hop moves the defect by over 1.5 Å, or changes which anions are bonded to each other. It keeps its charge all the way, and in r²SCAN has a barrier back of at least 0.15 eV. Ways on which the charge leaves for a band weren't aimed at, and don't count. A move of under 2.5 Å counts only if the ion both loses a metal and gains one. Changing places with an O was hardly searched. A hop may only cross the void that it's in, and leaving that can take several times as much, so the lowest doesn't show how mobile it is. Its hops were aimed at places between the film's atoms. Most leave its own site vacant, though an O may move in. Those by way of a second vacancy, which may be far lower, weren't searched. A hop's barrier is r²SCAN's highest saddle over the start, with no zero-point energy or correction for images. Where it has several, those within 0.1 eV of that one were tested too, and some lower ones, as where its prefactor is large. Its rate adds the waiting time over any of them that lengthens the wait by a quarter or more in some method. An untested one may still be the slowest. A rate is along that one way, and counts no time in any minimum but the start. A hop's end may fall further. A single hop may be undone, so these aren't the activation energies of diffusion. Rates are from harmonic transition-state theory with quantum modes and no thermal expansion, times Skodje and Truhlar's tunnelling factor for a parabolic barrier. A prefactor is one saddle's rate divided by exp(−barrier/kT), so it includes the zero-point energy, which the barrier leaves out. Every method's rate has r²SCAN's prefactor, in which any other mode within 15 cm⁻¹ of zero counts as 15. A hop is a site's lowest of its sort in r²SCAN, even where the defect would sooner ionise. A site has no value where none of that sort was converged, and may have none where its search suggests a lower one, so those that have one needn't be typical. Nor has it one in a method in which the hop is shallow, with a filled level at its start or a counted saddle over the conduction edge or within 0.3 eV of it. Of a site's hops that end with the same sort of bonds among anions, only the lowest counts, and none does where a lower way was left unjoined. Two sites that lead to one form and hop count once. Each quantity is over the sites that have it in all the methods shown, if there are at least four, and a method that lacks over a fifth of its sites isn't shown. Any groups are by the metals about the defect's anion at the start.", "film's_making": "The film is modelled by 8 cubic, periodic and stoichiometric cells of 171 atoms, with no surface and no hydrogen of their own. A learned potential cooled each from a melt, at 10 K/ps from 1,900 to 700 K, at no pressure. r²SCAN relaxed the cells to zero pressure, though a cube keeps a shear stress of about 1 GPa, and aged them: it put a vacancy (neutral, and +2) or a proton at each O, or a hydride beside each metal atom, relaxed, undid that and relaxed again, and kept any form that was over 0.04 eV lower with no O–O or metal–metal bond. A wider search can still find lower ones. A sputtered or ALD film isn't made so, and its structure may differ.", "known_errors": {"hops": "At 14 sites of seven such defects in two compositions, r²SCAN's search was repeated with about twice the starts and paths. Two, of F and Cl in an O's place, found lower starts and hadn't ended. Of the others' 14 lowest barriers, eight stayed within 0.05 eV, and six fell, by 3 to 23%, so a lower hop is often missed. Converged again in cells four times as large, in r²SCAN at the lower cutoff, 13 barriers moved by 0.06 eV (root mean square; 4% of their mean), and one of them by about 20%. Another, which moves 26 atoms, didn't converge there. At the same structures, 94 r²SCAN barriers, none of them O₂'s, differed in VASP by 0.05 eV (root mean square; 4% of their mean), and the oxide ion's by 9%. Against the RPA at the same structures, 131 barriers of F, Cl, N₂ and the oxide ion differed by 8% in r²SCAN, 4% in HSE06, 5% in DD-PBE0 and 14% in HISS (root mean squares, over their mean of 1.3 eV). These defects' prefactors weren't tested, and nor was the harmonic approximation."}, "lab_check": {"hops": "We know of no measured barrier or rate that is surely this defect's, so these values are unchecked."}, "density_g/cm³": 5.66, "sites": "8 in 8 cells, each an O that was chosen at random, apart from its cell's others", "of_which_are_in_a_lower_form_of_their_cell,_to_which_the_defect_led,_and_needn't_be_typical": 4, "sites_at_which_a_hop_was_found,_by_charge": {"+1": 8}, "the barrier of the lowest hop found at charge +1 (Cl moves to another place), in eV": {"sites": 8, "mean": {"r²SCAN": 2.01, "HSE06": 2.05, "DD-PBE0": 2.06, "HISS": 2.14, "HSE06, relaxed": 2.05}, "standard_deviation": {"r²SCAN": 0.35, "HSE06": 0.35, "DD-PBE0": 0.35, "HISS": 0.4, "HSE06, relaxed": 0.35}, "least": {"r²SCAN": 1.55, "HSE06": 1.6, "DD-PBE0": 1.64, "HISS": 1.67, "HSE06, relaxed": 1.6}, "most": {"r²SCAN": 2.54, "HSE06": 2.6, "DD-PBE0": 2.61, "HISS": 2.75, "HSE06, relaxed": 2.6}}, "log10 of the rate per second of the lowest hop found at charge +1 (Cl moves to another place), at 100 °C": {"sites": 8, "mean": {"r²SCAN": -14.7, "HSE06": -15.2, "DD-PBE0": -15.3, "HISS": -16.4, "HSE06, relaxed": -15.2}, "standard_deviation": {"r²SCAN": 5.0, "HSE06": 4.9, "DD-PBE0": 4.7, "HISS": 5.1, "HSE06, relaxed": 4.8}}, "log10 of the rate per second of the lowest hop found at charge +1 (Cl moves to another place), at 250 °C": {"sites": 8, "mean": {"r²SCAN": -6.8, "HSE06": -7.2, "DD-PBE0": -7.3, "HISS": -8.0, "HSE06, relaxed": -7.2}, "standard_deviation": {"r²SCAN": 3.6, "HSE06": 3.5, "DD-PBE0": 3.4, "HISS": 3.7, "HSE06, relaxed": 3.5}}, "log10 of the rate per second of the lowest hop found at charge +1 (Cl moves to another place), at 400 °C": {"sites": 8, "mean": {"r²SCAN": -2.5, "HSE06": -2.8, "DD-PBE0": -2.9, "HISS": -3.4, "HSE06, relaxed": -2.8}, "standard_deviation": {"r²SCAN": 2.9, "HSE06": 2.8, "DD-PBE0": 2.7, "HISS": 2.8, "HSE06, relaxed": 2.7}}}